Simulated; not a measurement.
{"material": "I4₁/amd GdVO₄(100) on Fm-3m PbTe(110)", "family": "junctions of semiconductors and insulators", "design": {"substrate": "PbTe", "film": "GdVO4", "fit": 1}, "method": "One abrupt interface between two stoichiometric slabs in vacuum, at 0 K, with the film strained to the substrate. Indices are on the axes of each space group's standard setting. Each crystal was relaxed beforehand in r²SCAN+rVV10 in VASP. The learned potential PET-MAD ranked its faces and endings, and with D3 chose the arrangement, and but for magnetic metals and some other magnets set the film's thinning and inner displacements and each slab's far face, which DFT holds as they are. r²SCAN+rVV10 in our DFT code (PAW, 480 eV, dipole correction) relaxed up to 6 Å on each side of the interface, and the same atoms of each slab alone, for up to three pairs of endings. The values are those of the pair with the highest work of separation less the cost of its two cuts, which is the potential's less what the bare slabs gain in DFT. Band edges are those of the unstrained bulk crystals in HSE06, plus any spin–orbit shift, lined up by the atoms' potentials in each slab's middle, and followed to the interface along any field there. The spin–orbit shifts of PbTe are HSE06's own, on that build. They're how far the whole zone's edges move, against the mean potential, when the coupling is turned on. The spin–orbit shifts of GdVO₄ are from r²SCAN in VASP.", "check_against_measurements": {"summary": "The valence offsets were compared with published measurements on 103 pairs, whatever face was measured, and the conduction offsets on 40, many of them derived from measured gaps. They were 0.91 and 0.93 eV off (root mean square). Half of the valence offsets were within 0.38 eV, but 19 missed by over 1 eV, and the worst by 3.9 eV. Sorted afterwards, those with a face that is said to be made neutral by a partly filled plane, or with a warning of a field, did no better than predicting no change, and those with a gap of over 6 eV were about 1.2 eV off. The work and the dipole are unchecked. About a fifth of the library was added after this comparison: most of its magnets, ordered alloys and semimetals, every crystal of over 24 atoms, and those with Pr, Nd or a noble gas.", "properties": {"valence offset": {"bar": "missed, with a mean error in a change of 0.92 eV, against a bar of 0.35 and 1.76 for predicting no change", "least_change_taken_as_resolved": "0.95 eV"}, "conduction offset": {"bar": "missed, with a mean error in a change of 0.70 eV, against a bar of 0.35 and 1.42 for predicting no change", "least_change_taken_as_resolved": "0.95 eV"}}}, "known_limit": "Where our DFT code holds a lanthanide's 4f shell in the core, it uses pslibrary's PAW files with an added f projector. That projector was set by agreement with VASP, so a repeat in VASP isn't wholly independent. Our DFT code often warns that a k-mesh, which is shifted off Γ, lacks the crystal's symmetry. For 107 bulk crystals with that warning, the HSE06 gaps were within 0.1 eV of VASP's. Its effect on the slabs is untested.", "warnings": ["The 4f electrons of Gd are held in the core, as for a trivalent atom, by pslibrary's PAW files with an added f projector that was set by agreement with VASP.", "Nothing tests how far the two crystals would react in time, or whether this interface could be grown. Other faces, endings or oxygen contents can give very different values."], "caution": "Some of these results are doubtful; see the notes after them.", "substrate": {"formula": "PbTe", "space_group": "Fm-3m", "lattice_lengths_A": [6.508, 6.508, 6.508], "face": "(110)", "cells_in_the_ending": 1, "outer_planes_before_relaxing": "PbTe, PbTe at 2.3 Å", "on_the_relaxed_bare_face": "each element's outermost atom lies at a depth of 0.0 Å for Te and 0.2 Å for Pb", "hse06_gap_eV": 0.2, "r2scan_rvv10_gap_without_spin_orbit_coupling_eV": 1.03, "spin_orbit_coupling_included": true, "bare_ionisation_energy_eV": 4.74, "bare_electron_affinity_eV": 4.54}, "film": {"formula": "GdVO4", "space_group": "I4_1/amd", "lattice_lengths_A": [7.159, 7.159, 6.317], "face": "(100)", "cells_in_the_ending": 1, "outer_planes_before_relaxing": "O₂, Gd₂V₂O₄ at 1.3 Å, O₂ at 2.6 Å", "on_the_relaxed_bare_face": "each element's outermost atom lies at a depth of 0.0 Å for O, 1.2 Å for V and 1.3 Å for Gd", "note": "The lattice lengths are the unstrained crystal's, and the bare levels the strained film's.", "hse06_gap_eV": 4.46, "r2scan_rvv10_gap_without_spin_orbit_coupling_eV": 3.31, "spin_orbit_coupling_included": true, "bare_ionisation_energy_eV": 8.59, "bare_electron_affinity_eV": 4.13}, "fit": "2 cells of GdVO₄(100) on 3 of PbTe(110), with [001] along [001], in 89.8 Å² and 204 atoms; the film is strained by +3.0% and −3.6% in the plane and +0.0% along its normal", "values": {"valence_offset_eV": -3.76, "conduction_offset_eV": 0.5, "work_of_separation_J_per_m2": 0.74, "shortest_distance_across_A": 2.39, "interface_dipole_eV": 0.09, "alignment": "straddling (type I), with the lower conduction edge in PbTe and the higher valence edge in PbTe"}, "standard_errors": {}, "definitions": {"valence_offset_eV": "The film's valence edge less the substrate's.", "conduction_offset_eV": "The film's conduction edge less the substrate's.", "work_of_separation_J_per_m2": "The energy to part the interface into two relaxed slabs, with the film still strained.", "shortest_distance_across_A": "The shortest distance between an atom of the substrate and one of the film.", "interface_dipole_eV": "How far joining raises the film's levels against the substrate's, from where a common vacuum level puts them."}, "search": ["the learned potential PET-MAD, with D3's dispersion, relaxed 32 placings, and has a work of separation of 0.82 J/m² for this one", "PbTe ends, before relaxing and in one cell of its face, in PbTe, PbTe at 2.3 Å", "GdVO₄ ends, before relaxing and in one cell of its face, in O₂, Gd₂V₂O₄ at 1.3 Å, O₂ at 2.6 Å", "the potential has no spin, and was given Y in place of Gd"], "other_endings": [], "bonding": "shortest distance across 2.39 Å (O–Pb, the film's atom first); contacts within 1.17 times their covalent radii and 0.7 Å of both atoms' shortest: O–Pb 3.3 per nm² at 2.39–2.47 Å, Gd–Te 4.5 per nm² at 3.32–3.89 Å", "structure": {"cell_A": [[0.0, 6.508, 0.0], [-13.805, 0.0, 0.0], [0.0, 0.0, 57.6]], "symbols": "Pb Te Pb Te Pb Te Pb Te Pb Te Pb Te Pb Te Pb Te Pb Te Pb Te Pb Te Pb Te Pb Te Pb Te Pb Te Pb Te Pb Te Pb Te Pb Te Pb Te Pb Te Pb Te Pb Te Pb Te Pb Te Pb Te Pb Te Pb Te Pb Te Pb Te O O Gd Gd V V O O O O O O O O Gd Gd V V O O O O O O O O Gd Gd V V O O O O O O O O Gd Gd V V O O O O O O O O Gd Gd V V O O O O O O O O Gd Gd V V O O O O O O O O Gd Gd V V O O O O O O O O Gd Gd V V O O O O O O O O Gd Gd V V O O O O O O O O Gd Gd V V O O O O O O O O Gd Gd V V O O O O O O O O Gd Gd V V O O O O O O", "substrate_atoms": 60, "positions_from_the_learned_potential_A": [[-6.9, 3.42, 7.48], [-6.9, 6.44, 7.3], [-9.2, 6.51, 9.41], [-9.21, 3.23, 9.53], [-6.9, 3.25, 11.94], [-6.9, 6.51, 11.94], [-9.2, 6.51, 14.24], [-9.2, 3.25, 14.24], [-6.9, 3.25, 16.54], [-6.9, 0.0, 16.54], [-9.2, 0.0, 18.84], [-9.2, 3.25, 18.84], [-6.9, 3.25, 21.14], [-6.9, 6.51, 21.14], [-9.2, 0.0, 23.44], [-9.2, 3.25, 23.44], [-6.9, 3.22, 25.89], [-6.89, 6.47, 25.63], [-9.02, 6.5, 28.03], [-9.21, 3.26, 28.12], [-2.3, 3.42, 7.48], [-2.3, 6.44, 7.3], [-4.6, 6.51, 9.41], [-4.6, 3.23, 9.53], [-2.3, 3.25, 11.94], [-2.3, 6.51, 11.94], [-4.6, 6.51, 14.24], [-4.6, 3.25, 14.24], [-2.3, 3.25, 16.54], [-2.3, 0.0, 16.54], [-4.6, 0.0, 18.84], [-4.6, 3.25, 18.84], [-2.3, 3.25, 21.14], [-2.3, 6.51, 21.14], [-4.6, 0.0, 23.44], [-4.6, 3.25, 23.44], [-2.33, 3.28, 25.95], [-2.43, 0.01, 25.77], [-4.77, 6.5, 28.05], [-4.59, 3.26, 28.11], [-11.51, 3.42, 7.48], [-11.51, 6.44, 7.3], [-0.0, 6.51, 9.41], [-0.0, 3.23, 9.53], [-11.5, 3.25, 11.94], [-11.5, 6.51, 11.94], [0.0, 6.51, 14.24], [0.0, 3.25, 14.24], [-11.5, 3.25, 16.54], [-11.5, 0.0, 16.54], [0.0, 0.0, 18.84], [0.0, 3.25, 18.84], [-11.5, 3.25, 21.14], [-11.5, 6.51, 21.14], [0.0, 0.0, 23.44], [0.0, 3.25, 23.44], [-11.47, 3.27, 25.97], [-11.37, 0.01, 25.8], [-0.01, 0.04, 27.75], [-0.0, 3.22, 28.07], [-3.4, 2.89, 50.3], [-6.84, 3.56, 50.3], [-6.85, 5.63, 48.97], [-3.39, 0.83, 48.98], [-3.39, 4.03, 49.11], [-6.85, 2.43, 49.11], [-4.67, 5.21, 49.18], [-5.57, 1.25, 49.17], [-2.12, 5.21, 49.2], [-1.22, 1.25, 49.19], [-6.86, 3.52, 47.74], [-3.38, 2.95, 47.74], [-6.85, 6.17, 46.82], [-3.39, 0.3, 46.82], [-3.4, 2.46, 45.53], [-6.85, 4.0, 45.53], [-6.84, 0.77, 45.52], [-3.4, 5.69, 45.52], [-1.23, 1.89, 45.49], [-2.11, 4.57, 45.5], [-5.56, 1.91, 45.52], [-4.68, 4.56, 45.52], [-3.43, 0.28, 44.22], [-13.72, 6.18, 44.22], [-3.38, 2.93, 43.27], [-6.87, 3.54, 43.27], [-6.85, 5.7, 41.96], [-3.39, 0.76, 41.96], [-3.39, 4.02, 41.95], [-6.85, 2.44, 41.96], [-4.69, 5.14, 41.95], [-5.55, 1.33, 41.95], [-2.13, 5.18, 41.96], [-1.22, 1.29, 41.96], [-6.88, 3.54, 40.64], [-3.37, 2.93, 40.64], [-6.83, 6.19, 39.69], [-3.42, 0.28, 39.69], [-3.4, 2.45, 38.38], [-6.84, 4.01, 38.38], [-6.84, 0.77, 38.37], [-3.4, 5.7, 38.38], [-1.24, 1.88, 38.37], [-2.1, 4.58, 38.37], [-5.58, 1.92, 38.38], [-4.67, 4.54, 38.38], [-3.43, 0.28, 37.06], [-13.72, 6.18, 37.06], [-3.38, 2.93, 36.11], [-6.87, 3.54, 36.11], [-6.85, 5.72, 34.85], [-3.39, 0.76, 34.87], [-3.4, 4.03, 34.82], [-6.85, 2.45, 34.81], [-4.69, 5.16, 34.81], [-5.57, 1.32, 34.8], [-2.12, 5.16, 34.8], [-1.23, 1.3, 34.81], [-6.85, 3.56, 33.49], [-3.41, 2.92, 33.49], [-6.85, 6.17, 32.52], [-3.37, 0.29, 32.59], [-3.4, 2.42, 31.35], [-6.85, 4.03, 31.37], [-6.85, 0.78, 31.23], [-3.38, 5.68, 31.3], [-1.24, 1.92, 31.28], [-2.13, 4.49, 31.23], [-5.57, 1.94, 31.23], [-4.7, 4.58, 31.29], [-3.37, 0.26, 30.0], [-13.74, 6.17, 30.08], [-10.31, 2.89, 50.3], [-13.74, 3.56, 50.3], [-13.75, 5.63, 48.97], [-10.3, 0.83, 48.98], [-10.3, 4.03, 49.11], [-13.75, 2.43, 49.11], [-11.57, 5.21, 49.18], [-12.47, 1.25, 49.17], [-9.02, 5.21, 49.2], [-8.12, 1.25, 49.19], [-13.76, 3.52, 47.74], [-10.29, 2.95, 47.74], [-13.76, 6.17, 46.82], [-10.29, 0.3, 46.82], [-10.3, 2.46, 45.53], [-13.75, 4.0, 45.53], [-13.75, 0.77, 45.52], [-10.3, 5.69, 45.52], [-8.13, 1.89, 45.49], [-9.01, 4.57, 45.5], [-12.47, 1.91, 45.52], [-11.58, 4.56, 45.52], [-10.33, 0.28, 44.22], [-6.82, 6.18, 44.22], [-10.28, 2.93, 43.27], [-13.77, 3.54, 43.27], [-13.76, 5.7, 41.96], [-10.29, 0.76, 41.96], [-10.3, 4.02, 41.95], [-13.75, 2.44, 41.96], [-11.59, 5.14, 41.95], [-12.46, 1.33, 41.95], [-9.03, 5.18, 41.96], [-8.12, 1.29, 41.96], [-13.78, 3.54, 40.64], [-10.27, 2.93, 40.64], [-13.73, 6.19, 39.69], [-10.32, 0.28, 39.69], [-10.3, 2.45, 38.38], [-13.75, 4.01, 38.38], [-13.75, 0.77, 38.37], [-10.3, 5.7, 38.38], [-8.14, 1.88, 38.37], [-9.0, 4.58, 38.37], [-12.48, 1.92, 38.38], [-11.57, 4.54, 38.38], [-10.33, 0.28, 37.06], [-6.82, 6.18, 37.06], [-10.28, 2.93, 36.11], [-13.77, 3.54, 36.11], [-13.75, 5.69, 34.88], [-10.3, 0.77, 34.87], [-10.29, 4.03, 34.82], [-13.76, 2.43, 34.82], [-11.58, 5.15, 34.81], [-12.47, 1.31, 34.82], [-9.01, 5.17, 34.8], [-8.13, 1.31, 34.79], [-13.76, 3.54, 33.5], [-10.28, 2.93, 33.5], [-13.75, 6.19, 32.64], [-10.34, 0.29, 32.6], [-10.31, 2.43, 31.36], [-13.75, 4.04, 31.35], [-13.75, 0.79, 31.35], [-10.33, 5.68, 31.31], [-8.13, 1.94, 31.23], [-9.0, 4.59, 31.29], [-12.47, 1.94, 31.28], [-11.57, 4.49, 31.25], [-10.35, 0.27, 30.01], [-6.85, 6.27, 29.86]], "relaxed_positions_A": [[-6.9, 3.42, 7.48], [-6.9, 6.44, 7.3], [-9.2, 6.51, 9.41], [-9.21, 3.23, 9.53], [-6.9, 3.25, 11.94], [-6.9, 6.51, 11.94], [-9.2, 6.51, 14.24], [-9.2, 3.25, 14.24], [-6.9, 3.25, 16.54], [-6.9, 0.0, 16.54], [-9.2, 0.0, 18.84], [-9.2, 3.25, 18.84], [-6.9, 3.25, 21.14], [-6.9, 6.51, 21.14], [-9.2, 0.0, 23.44], [-9.2, 3.25, 23.44], [-6.9, 3.21, 25.82], [-6.9, 6.49, 25.63], [-9.06, 6.5, 27.93], [-9.18, 3.25, 28.15], [-2.3, 3.42, 7.48], [-2.3, 6.44, 7.3], [-4.6, 6.51, 9.41], [-4.6, 3.23, 9.53], [-2.3, 3.25, 11.94], [-2.3, 6.51, 11.94], [-4.6, 6.51, 14.24], [-4.6, 3.25, 14.24], [-2.3, 3.25, 16.54], [-2.3, 0.0, 16.54], [-4.6, 0.0, 18.84], [-4.6, 3.25, 18.84], [-2.3, 3.25, 21.14], [-2.3, 6.51, 21.14], [-4.6, 0.0, 23.44], [-4.6, 3.25, 23.44], [-2.35, 3.27, 25.91], [-2.43, -0.0, 25.77], [-4.74, 6.5, 27.96], [-4.63, 3.25, 28.17], [-11.51, 3.42, 7.48], [-11.51, 6.44, 7.3], [-0.0, 6.51, 9.41], [-0.0, 3.23, 9.53], [-11.5, 3.25, 11.94], [-11.5, 6.51, 11.94], [0.0, 6.51, 14.24], [0.0, 3.25, 14.24], [-11.5, 3.25, 16.54], [-11.5, 0.0, 16.54], [0.0, 0.0, 18.84], [0.0, 3.25, 18.84], [-11.5, 3.25, 21.14], [-11.5, 6.51, 21.14], [0.0, 0.0, 23.44], [0.0, 3.25, 23.44], [-11.46, 3.26, 25.91], [-11.39, -0.0, 25.78], [-0.01, 0.0, 27.72], [-0.0, 3.24, 28.07], [-3.41, 2.89, 50.35], [-6.84, 3.57, 50.35], [-6.85, 5.63, 49.02], [-3.4, 0.83, 49.02], [-3.4, 4.03, 49.16], [-6.85, 2.43, 49.16], [-4.68, 5.21, 49.22], [-5.57, 1.25, 49.22], [-2.12, 5.22, 49.24], [-1.22, 1.25, 49.24], [-6.86, 3.52, 47.79], [-3.39, 2.95, 47.79], [-6.86, 6.17, 46.87], [-3.39, 0.3, 46.87], [-3.4, 2.46, 45.58], [-6.85, 4.01, 45.58], [-6.85, 0.78, 45.56], [-3.4, 5.7, 45.57], [-1.23, 1.9, 45.54], [-2.11, 4.58, 45.54], [-5.57, 1.91, 45.57], [-4.68, 4.57, 45.57], [-3.43, 0.29, 44.27], [-13.72, 6.19, 44.27], [-3.38, 2.94, 43.32], [-6.87, 3.54, 43.32], [-6.86, 5.71, 42.0], [-3.39, 0.76, 42.0], [-3.4, 4.02, 42.0], [-6.85, 2.45, 42.0], [-4.69, 5.14, 42.0], [-5.56, 1.33, 42.0], [-2.13, 5.18, 42.01], [-1.22, 1.29, 42.01], [-6.88, 3.54, 40.69], [-3.37, 2.93, 40.69], [-6.83, 6.19, 39.74], [-3.42, 0.29, 39.74], [-3.41, 2.45, 38.42], [-6.85, 4.02, 38.42], [-6.85, 0.77, 38.42], [-3.4, 5.7, 38.42], [-1.24, 1.89, 38.42], [-2.1, 4.59, 38.42], [-5.58, 1.93, 38.43], [-4.67, 4.54, 38.43], [-3.43, 0.29, 37.11], [-13.72, 6.19, 37.11], [-3.38, 2.94, 36.16], [-6.87, 3.54, 36.16], [-6.85, 5.73, 34.83], [-3.4, 0.77, 34.86], [-3.4, 4.02, 34.84], [-6.85, 2.47, 34.83], [-4.68, 5.15, 34.86], [-5.57, 1.34, 34.84], [-2.12, 5.15, 34.85], [-1.23, 1.31, 34.87], [-6.85, 3.56, 33.51], [-3.4, 2.93, 33.53], [-6.86, 6.16, 32.56], [-3.34, 0.3, 32.61], [-3.4, 2.45, 31.29], [-6.85, 4.02, 31.27], [-6.85, 0.76, 31.26], [-3.38, 5.71, 31.31], [-1.23, 1.91, 31.31], [-2.13, 4.52, 31.23], [-5.58, 1.91, 31.29], [-4.69, 4.61, 31.37], [-3.4, 0.29, 30.02], [-13.75, 6.17, 30.09], [-10.31, 2.89, 50.35], [-13.75, 3.57, 50.35], [-13.75, 5.63, 49.02], [-10.3, 0.83, 49.02], [-10.3, 4.03, 49.16], [-13.75, 2.43, 49.16], [-11.58, 5.21, 49.22], [-12.47, 1.25, 49.22], [-9.02, 5.22, 49.24], [-8.13, 1.25, 49.24], [-13.76, 3.52, 47.79], [-10.29, 2.95, 47.79], [-13.76, 6.17, 46.87], [-10.3, 0.3, 46.87], [-10.3, 2.46, 45.58], [-13.75, 4.01, 45.58], [-13.75, 0.78, 45.56], [-10.31, 5.7, 45.57], [-8.13, 1.9, 45.54], [-9.02, 4.58, 45.54], [-12.47, 1.91, 45.57], [-11.59, 4.57, 45.57], [-10.33, 0.29, 44.27], [-6.82, 6.19, 44.27], [-10.28, 2.94, 43.32], [-13.77, 3.54, 43.32], [-13.76, 5.71, 42.0], [-10.3, 0.76, 42.0], [-10.3, 4.02, 42.0], [-13.76, 2.45, 42.0], [-11.6, 5.14, 42.0], [-12.46, 1.33, 42.0], [-9.03, 5.18, 42.01], [-8.12, 1.29, 42.01], [-13.78, 3.54, 40.69], [-10.27, 2.93, 40.69], [-13.73, 6.19, 39.74], [-10.32, 0.29, 39.74], [-10.31, 2.45, 38.42], [-13.75, 4.02, 38.42], [-13.75, 0.77, 38.42], [-10.31, 5.7, 38.42], [-8.14, 1.89, 38.42], [-9.01, 4.59, 38.42], [-12.48, 1.93, 38.43], [-11.57, 4.54, 38.43], [-10.33, 0.29, 37.11], [-6.82, 6.19, 37.11], [-10.28, 2.94, 36.16], [-13.77, 3.54, 36.16], [-13.75, 5.7, 34.87], [-10.3, 0.77, 34.86], [-10.29, 4.02, 34.85], [-13.76, 2.45, 34.85], [-11.58, 5.14, 34.85], [-12.47, 1.33, 34.87], [-9.02, 5.16, 34.85], [-8.13, 1.33, 34.83], [-13.76, 3.53, 33.54], [-10.29, 2.93, 33.53], [-13.75, 6.18, 32.65], [-10.36, 0.3, 32.62], [-10.3, 2.45, 31.29], [-13.75, 4.02, 31.3], [-13.75, 0.78, 31.35], [-10.32, 5.71, 31.32], [-8.12, 1.91, 31.26], [-9.01, 4.61, 31.35], [-12.47, 1.92, 31.31], [-11.57, 4.52, 31.24], [-10.32, 0.3, 30.03], [-6.84, 6.21, 29.93]], "largest_force_eV_per_A": 0.059}, "notes_on_the_results": {"warnings": ["Spin–orbit coupling may close or invert PbTe's gap, so its edges may be out by a few tenths of an eV.", "The comparison with measurements had no search of the whole zone, and took every spin–orbit shift from r²SCAN, so it doesn't test how the edges of PbTe are found here."]}, "run_times": ["structure search with the learned potential PET-MAD and D3 (204 atoms): 383 s on 16 vCPUs (AMD EPYC).", "r²SCAN+rVV10 potentials and edges of a bulk crystal in our DFT code (2 atoms): 8 s on 16 vCPUs (Intel Xeon).", "HSE06 band edges of a bulk crystal in our DFT code (2 atoms): 7 s on 16 vCPUs (AMD EPYC).", "r²SCAN+rVV10 potentials and edges of a bulk crystal in our DFT code (12 atoms): 6 s on 16 vCPUs (AMD EPYC).", "HSE06 band edges of a bulk crystal in our DFT code (12 atoms): 31 s on 16 vCPUs (AMD EPYC).", "r²SCAN+rVV10 relaxation of a slab in our DFT code, 2 runs (204 atoms): 3,426 to 4,183 s each on 60 vCPUs (Intel Xeon).", "r²SCAN+rVV10 single point of a slab in our DFT code (204 atoms): 847 s on 60 vCPUs (Intel Xeon).", "r²SCAN+rVV10 relaxation of a slab in our DFT code (60 atoms): 48 s on 16 vCPUs (AMD EPYC).", "r²SCAN+rVV10 single point of a slab in our DFT code (60 atoms): 49 s on 16 vCPUs (AMD EPYC).", "r²SCAN+rVV10 relaxation of a slab in our DFT code (144 atoms): 2,220 s on 16 vCPUs (Intel Xeon).", "r²SCAN+rVV10 single point of a slab in our DFT code (144 atoms): 610 s on 16 vCPUs (Intel Xeon).", "HSE06 band edges of PbTe, at listed points and over the zone, in our DFT code (2 atoms): 8 s on 16 vCPUs (AMD EPYC).", "HSE06 band edges of PbTe over the zone, without and with spin–orbit coupling, each started from r²SCAN, in our DFT code (2 atoms): 23 s on 16 vCPUs (Intel Xeon).", "HSE06 band edges of GdVO₄, at listed points and over the zone, in our DFT code (12 atoms): 28 s on 16 vCPUs (Intel Xeon)."]}